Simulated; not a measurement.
{"series": "The ideal strength of wurtzite crystals in shear on (0 0 0 1) along [2 -1 -1 0]", "what_changes": "the crystal", "about": "These values are gathered from the members' own records, and the series may have further members that aren't given here. A pair of members is compared in the methods that have both. The methods disagree on it if two put it in opposite orders, each by more than any stated margin, and it's otherwise too close to tell if one is within that margin. Signs are counted likewise. A percentage is null where the mean size is within the margin. Agreement between methods doesn't show that they're right.", "quantities": [{"quantity": "the peak stress, in GPa", "methods_and_checks": ["The ideal strength is the first peak of the true stress against the engineering strain, along a path that keeps the cell's periodicity and the symmetry that the load leaves. It is an upper bound for a crystal with no defects, and real ones usually fail far below it. Each functional followed its own path in VASP 6.6.1 (a patched build), but any value of HSE06's is an estimate from a single point. On the cases calculated so far, the main method missed its check against published measurements, most of them taken from abstracts or at second hand: a crystal's lowest limit in shear differed from the stress at an indenter's first pop-in by 38% (1.9 GPa) at the median of 22 crystals, and was the higher in 12, and the order was right in 83% of the pairs whose measurements differ by over 30%."], "members": [{"member": "wurtzite BeO", "r2SCAN": 27.8, "PBEsol": 25.6, "RPBE": 25.3, "HSE06": 28.1}, {"member": "wurtzite BN", "r2SCAN": 73.6, "PBEsol": 72.7, "RPBE": 68.4, "HSE06": 76.8}, {"member": "wurtzite AlN", "r2SCAN": 20.5, "PBEsol": 17.5, "RPBE": 18.2, "HSE06": 20.0}, {"member": "wurtzite SiC", "r2SCAN": 35.7, "PBEsol": 30.6, "RPBE": 31.2, "HSE06": 35.1}, {"member": "wurtzite ZnO", "r2SCAN": 7.05, "PBEsol": 6.82, "RPBE": 7.25, "HSE06": 8.03}, {"member": "wurtzite ZnS", "r2SCAN": 6.18, "PBEsol": 5.81, "RPBE": 5.72, "HSE06": 6.25}, {"member": "wurtzite GaN", "r2SCAN": 19.6, "PBEsol": 17.9, "RPBE": 17.4, "HSE06": 20.0}, {"member": "wurtzite GaP", "r2SCAN": 9.72, "PBEsol": 8.06, "RPBE": 8.23, "HSE06": 9.9}, {"member": "wurtzite CdS", "r2SCAN": 2.71, "PBEsol": 2.76, "RPBE": 3.1, "HSE06": 3.24}, {"member": "wurtzite CdSe", "r2SCAN": 2.37, "PBEsol": 2.32, "RPBE": 2.61, "HSE06": 2.8}, {"member": "wurtzite InN", "r2SCAN": 9.05, "PBEsol": 8.57, "RPBE": 8.67, "HSE06": 9.9}, {"member": "wurtzite InP", "r2SCAN": 5.64, "PBEsol": 4.98, "RPBE": 5.13, "HSE06": 6.07}], "agreement": {"margin": 0.2, "all methods": {"on_each_member's_sign": {"agree": 12, "disagree": 0}, "on_each_pair's_order": {"agree": 63, "disagree": 2, "too_close_to_tell": 1}}, "PBEsol against r2SCAN": {"on_each_member's_sign": {"agree": 12, "disagree": 0}, "on_each_pair's_order": {"agree": 64, "disagree": 2}, "mean_difference": -1.36, "mean_absolute_difference_as_percent_of_the_mean_size": 7.5, "mean_absolute_difference_in_changes_between_members_as_percent_of_their_mean_size": 8.0}, "RPBE against r2SCAN": {"on_each_member's_sign": {"agree": 12, "disagree": 0}, "on_each_pair's_order": {"agree": 65, "disagree": 1}, "mean_difference": -1.56, "mean_absolute_difference_as_percent_of_the_mean_size": 9.3, "mean_absolute_difference_in_changes_between_members_as_percent_of_their_mean_size": 10.3}, "HSE06 against r2SCAN": {"on_each_member's_sign": {"agree": 12, "disagree": 0}, "on_each_pair's_order": {"agree": 63, "disagree": 0, "too_close_to_tell": 3}, "mean_difference": 0.523, "mean_absolute_difference_as_percent_of_the_mean_size": 3.9, "mean_absolute_difference_in_changes_between_members_as_percent_of_their_mean_size": 4.7}}}, {"quantity": "the strain at the peak, in per cent", "methods_and_checks": ["The ideal strength is the first peak of the true stress against the engineering strain, along a path that keeps the cell's periodicity and the symmetry that the load leaves. It is an upper bound for a crystal with no defects, and real ones usually fail far below it. Each functional followed its own path in VASP 6.6.1 (a patched build), but any value of HSE06's is an estimate from a single point. On the cases calculated so far, the main method missed its check against published measurements, most of them taken from abstracts or at second hand: a crystal's lowest limit in shear differed from the stress at an indenter's first pop-in by 38% (1.9 GPa) at the median of 22 crystals, and was the higher in 12, and the order was right in 83% of the pairs whose measurements differ by over 30%."], "members": [{"member": "wurtzite BeO", "r2SCAN": 31.5, "PBEsol": 31.5, "RPBE": 31.5}, {"member": "wurtzite BN", "r2SCAN": 28.0, "PBEsol": 29.8, "RPBE": 28.9}, {"member": "wurtzite AlN", "r2SCAN": 26.1, "PBEsol": 24.5, "RPBE": 26.3}, {"member": "wurtzite SiC", "r2SCAN": 31.5, "PBEsol": 31.5, "RPBE": 31.5}, {"member": "wurtzite ZnO", "r2SCAN": 26.7, "PBEsol": 26.7, "RPBE": 28.0}, {"member": "wurtzite ZnS", "r2SCAN": 31.5, "PBEsol": 31.5, "RPBE": 31.5}, {"member": "wurtzite GaN", "r2SCAN": 31.5, "PBEsol": 31.5, "RPBE": 31.5}, {"member": "wurtzite GaP", "r2SCAN": 29.8, "PBEsol": 28.0, "RPBE": 28.0}, {"member": "wurtzite CdS", "r2SCAN": 28.0, "PBEsol": 28.0, "RPBE": 31.5}, {"member": "wurtzite CdSe", "r2SCAN": 28.0, "PBEsol": 28.0, "RPBE": 31.5}, {"member": "wurtzite InN", "r2SCAN": 28.0, "PBEsol": 26.6, "RPBE": 28.0}, {"member": "wurtzite InP", "r2SCAN": 31.5, "PBEsol": 28.0, "RPBE": 30.1}], "agreement": {"margin": 2.0, "all methods": {"on_each_member's_sign": {"agree": 12, "disagree": 0}, "on_each_pair's_order": {"agree": 13, "disagree": 0, "too_close_to_tell": 53}}, "PBEsol against r2SCAN": {"on_each_member's_sign": {"agree": 12, "disagree": 0}, "on_each_pair's_order": {"agree": 22, "disagree": 0, "too_close_to_tell": 44}, "mean_difference": -0.542, "mean_absolute_difference_as_percent_of_the_mean_size": 2.9, "mean_absolute_difference_in_changes_between_members_as_percent_of_their_mean_size": 59.1}, "RPBE against r2SCAN": {"on_each_member's_sign": {"agree": 12, "disagree": 0}, "on_each_pair's_order": {"agree": 19, "disagree": 0, "too_close_to_tell": 47}, "mean_difference": 0.517, "mean_absolute_difference_as_percent_of_the_mean_size": 3.6, "mean_absolute_difference_in_changes_between_members_as_percent_of_their_mean_size": 74.3}}}]}